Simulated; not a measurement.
{"material": "F-43m SiC(110) on F-43m ZnS(110)", "family": "junctions of semiconductors and insulators", "design": {"substrate": "ZnS", "film": "SiC", "fit": 1}, "method": "One abrupt interface between two stoichiometric slabs in vacuum, at 0 K, with the film strained to the substrate. Indices are on the axes of each space group's standard setting. Each crystal was relaxed beforehand in r²SCAN+rVV10 in VASP. The learned potential PET-MAD ranked its faces and endings, and with D3 chose the arrangement, and but for magnetic metals and some other magnets set the film's thinning and inner displacements and each slab's far face, which DFT holds as they are. r²SCAN+rVV10 in our DFT code (PAW, 480 eV, dipole correction) relaxed up to 6 Å on each side of the interface, and the same atoms of each slab alone, for up to three pairs of endings. The values are those of the pair with the highest work of separation less the cost of its two cuts, which is the potential's less what the bare slabs gain in DFT. Band edges are those of the unstrained bulk crystals in HSE06, plus any spin–orbit shift from r²SCAN in VASP, lined up by the atoms' potentials in each slab's middle, and followed to the interface along any field there.", "check_against_measurements": {"summary": "The valence offsets were compared with published measurements on 103 pairs, whatever face was measured, and the conduction offsets on 40, many of them derived from measured gaps. They were 0.91 and 0.93 eV off (root mean square). Half of the valence offsets were within 0.38 eV, but 19 missed by over 1 eV, and the worst by 3.9 eV. Sorted afterwards, those with a face that is said to be made neutral by a partly filled plane, or with a warning of a field, did no better than predicting no change, and those with a gap of over 6 eV were about 1.2 eV off. The work and the dipole are unchecked. About a fifth of the library was added after this comparison: most of its magnets, ordered alloys and semimetals, every crystal of over 24 atoms, and those with Pr, Nd or a noble gas.", "properties": {"valence offset": {"bar": "missed, with a mean error in a change of 0.92 eV, against a bar of 0.35 and 1.76 for predicting no change", "least_change_taken_as_resolved": "0.95 eV"}, "conduction offset": {"bar": "missed, with a mean error in a change of 0.70 eV, against a bar of 0.35 and 1.42 for predicting no change", "least_change_taken_as_resolved": "0.95 eV"}}}, "known_limit": "Our DFT code often warns that a k-mesh, which is shifted off Γ, lacks the crystal's symmetry. For 107 bulk crystals with that warning, the HSE06 gaps were within 0.1 eV of VASP's. Its effect on the slabs is untested.", "warnings": ["Nothing tests how far the two crystals would react in time, or whether this interface could be grown. Other faces, endings or oxygen contents can give very different values."], "caution": "Some of these results are doubtful; see the notes after them.", "substrate": {"formula": "ZnS", "space_group": "F-43m", "lattice_lengths_A": [5.37, 5.37, 5.37], "face": "(110)", "cells_in_the_ending": 1, "outer_planes_before_relaxing": "ZnS, ZnS at 1.9 Å", "on_the_relaxed_bare_face": "each element's outermost atom lies at a depth of 0.0 Å for S and 0.6 Å for Zn", "hse06_gap_eV": 3.4, "r2scan_rvv10_gap_without_spin_orbit_coupling_eV": 2.7, "spin_orbit_coupling_included": true, "bare_ionisation_energy_eV": 6.79, "bare_electron_affinity_eV": 3.39}, "film": {"formula": "SiC", "space_group": "F-43m", "lattice_lengths_A": [4.35, 4.35, 4.35], "face": "(110)", "cells_in_the_ending": 1, "outer_planes_before_relaxing": "SiC, SiC at 1.5 Å", "on_the_relaxed_bare_face": "each element's outermost atom lies at a depth of 0.0 Å for C and 0.2 Å for Si", "note": "The lattice lengths are the unstrained crystal's, and the bare levels the strained film's.", "hse06_gap_eV": 2.22, "r2scan_rvv10_gap_without_spin_orbit_coupling_eV": 1.68, "spin_orbit_coupling_included": false, "bare_ionisation_energy_eV": 6.77, "bare_electron_affinity_eV": 4.55}, "fit": "3 cells of SiC(110) on 2 of ZnS(110), with [1-1-2] along [001], in 40.8 Å² and 112 atoms; the film is strained by +0.8% and +0.8% in the plane and −0.1% along its normal", "values": {"valence_offset_eV": 0.4, "conduction_offset_eV": -0.78, "work_of_separation_J_per_m2": 1.6, "shortest_distance_across_A": 1.87, "interface_dipole_eV": 0.37, "alignment": "straddling (type I), with the lower conduction edge in SiC and the higher valence edge in SiC"}, "standard_errors": {}, "definitions": {"valence_offset_eV": "The film's valence edge less the substrate's.", "conduction_offset_eV": "The film's conduction edge less the substrate's.", "work_of_separation_J_per_m2": "The energy to part the interface into two relaxed slabs, with the film still strained.", "shortest_distance_across_A": "The shortest distance between an atom of the substrate and one of the film.", "interface_dipole_eV": "How far joining raises the film's levels against the substrate's, from where a common vacuum level puts them."}, "search": ["the learned potential PET-MAD, with D3's dispersion, relaxed 32 placings, and has a work of separation of 1.55 J/m² for this one", "ZnS ends, before relaxing and in one cell of its face, in ZnS, ZnS at 1.9 Å", "SiC ends, before relaxing and in one cell of its face, in SiC, SiC at 1.5 Å"], "other_endings": [], "bonding": "shortest distance across 1.87 Å (C–S, the film's atom first); contacts within 1.17 times their covalent radii and 0.7 Å of both atoms' shortest: C–S 2.5 per nm² at 1.87 Å, C–Zn 4.9 per nm² at 1.97–2.14 Å, Si–S 2.5 per nm² at 2.19 Å, Si–Zn 2.5 per nm² at 2.40 Å", "structure": {"cell_A": [[0.0, 5.37, 0.0], [-7.595, 0.0, 0.0], [0.0, 0.0, 50.4]], "symbols": "Zn S Zn S Zn S Zn S Zn S Zn S Zn S Zn S Zn S Zn S Zn S Zn S Zn S Zn S Zn S Zn S Zn S Zn S Zn S Zn S Si C Si C Si C Si C Si C Si C Si C Si C Si C Si C Si C Si C Si C Si C Si C Si C Si C Si C Si C Si C Si C Si C Si C Si C Si C Si C Si C Si C Si C Si C Si C Si C Si C Si C Si C Si C", "substrate_atoms": 40, "positions_from_the_learned_potential_A": [[-1.9, 3.07, 7.89], [-0.0, 4.12, 7.33], [-3.8, 5.37, 9.27], [-1.9, 1.34, 9.37], [-1.9, 2.7, 11.27], [-3.8, 4.05, 11.22], [-0.0, 5.37, 13.14], [-1.9, 1.34, 13.14], [-1.9, 2.69, 15.04], [-0.0, 4.03, 15.04], [-3.8, 0.0, 16.94], [-1.9, 1.34, 16.94], [-1.9, 2.69, 18.84], [-3.8, 4.03, 18.84], [-3.79, 0.03, 20.72], [-1.87, 1.33, 20.71], [-1.91, 2.7, 22.56], [-3.79, 3.97, 22.55], [-3.53, 4.42, 24.82], [-2.24, 1.06, 24.26], [-5.7, 3.07, 7.89], [-3.8, 4.12, 7.33], [-7.59, 5.37, 9.27], [-5.7, 1.34, 9.37], [-5.7, 2.7, 11.27], [-7.59, 4.05, 11.22], [-3.8, 5.37, 13.14], [-5.7, 1.34, 13.14], [-5.7, 2.69, 15.04], [-3.8, 4.03, 15.04], [0.0, 0.0, 16.94], [-5.7, 1.34, 16.94], [-5.7, 2.69, 18.84], [0.0, 4.03, 18.84], [-0.0, 5.35, 20.73], [-5.72, 1.34, 20.78], [-5.72, 2.8, 22.58], [-0.04, 4.12, 22.71], [-0.03, 0.35, 24.49], [-6.06, 2.27, 24.91], [-0.47, 0.91, 42.85], [-7.27, 2.47, 43.07], [-0.34, 3.41, 41.62], [-7.28, 5.17, 41.59], [-0.34, 0.72, 40.02], [-7.3, 2.51, 40.04], [-0.33, 3.41, 38.5], [-7.29, 5.19, 38.5], [-0.33, 0.72, 36.97], [-7.29, 2.51, 36.97], [-0.33, 3.41, 35.43], [-7.29, 5.2, 35.43], [-0.33, 0.72, 33.9], [-7.29, 2.51, 33.9], [-0.33, 3.41, 32.36], [-7.29, 5.2, 32.36], [-0.34, 0.72, 30.83], [-7.29, 2.5, 30.83], [-0.34, 3.4, 29.33], [-7.31, 5.19, 29.29], [-0.33, 0.69, 27.73], [-7.3, 2.47, 27.79], [-0.36, 3.47, 26.37], [-7.19, 5.09, 26.3], [-3.0, 4.49, 42.85], [-2.2, 0.68, 43.07], [-2.87, 1.62, 41.62], [-2.22, 3.38, 41.59], [-2.87, 4.3, 40.02], [-2.24, 0.72, 40.04], [-2.87, 1.62, 38.5], [-2.23, 3.4, 38.5], [-2.87, 4.3, 36.97], [-2.23, 0.72, 36.97], [-2.87, 1.62, 35.43], [-2.23, 3.41, 35.43], [-2.87, 4.3, 33.9], [-2.23, 0.72, 33.9], [-2.87, 1.62, 32.36], [-2.23, 3.41, 32.36], [-2.87, 4.31, 30.83], [-2.23, 0.72, 30.81], [-2.86, 1.63, 29.28], [-2.23, 3.42, 29.29], [-2.85, 4.32, 27.75], [-2.26, 0.75, 27.68], [-2.92, 1.77, 26.19], [-2.21, 3.46, 26.19], [-5.53, 2.7, 42.85], [-4.73, 4.26, 43.07], [-5.4, 5.2, 41.62], [-4.75, 1.59, 41.59], [-5.4, 2.51, 40.02], [-4.77, 4.3, 40.04], [-5.4, 5.2, 38.5], [-4.76, 1.61, 38.5], [-5.4, 2.51, 36.97], [-4.76, 4.3, 36.97], [-5.4, 5.2, 35.43], [-4.76, 1.62, 35.43], [-5.4, 2.51, 33.9], [-4.76, 4.3, 33.9], [-5.4, 5.2, 32.36], [-4.76, 1.62, 32.36], [-5.39, 2.51, 30.84], [-4.76, 4.3, 30.84], [-5.4, 5.19, 29.31], [-4.76, 1.61, 29.3], [-5.42, 2.53, 27.82], [-4.73, 4.28, 27.81], [-5.32, 5.14, 26.25], [-4.87, 1.64, 26.24]], "relaxed_positions_A": [[-1.9, 3.07, 7.89], [-0.0, 4.12, 7.33], [-3.8, 5.37, 9.27], [-1.9, 1.34, 9.37], [-1.9, 2.7, 11.27], [-3.8, 4.05, 11.22], [0.0, 5.37, 13.14], [-1.9, 1.34, 13.14], [-1.9, 2.69, 15.04], [0.0, 4.03, 15.04], [-3.8, 0.0, 16.94], [-1.9, 1.34, 16.94], [-1.9, 2.69, 18.84], [-3.8, 4.03, 18.84], [-3.78, 0.04, 20.73], [-1.86, 1.33, 20.7], [-1.89, 2.69, 22.57], [-3.77, 3.96, 22.53], [-3.55, 4.41, 24.81], [-2.25, 1.05, 24.25], [-5.7, 3.07, 7.89], [-3.8, 4.12, 7.33], [-7.59, 5.37, 9.27], [-5.7, 1.34, 9.37], [-5.7, 2.7, 11.27], [-7.59, 4.05, 11.22], [-3.8, 5.37, 13.14], [-5.7, 1.34, 13.14], [-5.7, 2.69, 15.04], [-3.8, 4.03, 15.04], [0.0, 0.0, 16.94], [-5.7, 1.34, 16.94], [-5.7, 2.69, 18.84], [0.0, 4.03, 18.84], [0.01, 5.34, 20.74], [-5.71, 1.34, 20.78], [-5.7, 2.79, 22.59], [-0.02, 4.11, 22.7], [-0.04, 0.37, 24.5], [-6.03, 2.26, 24.9], [-0.48, 0.91, 42.87], [-7.28, 2.48, 43.1], [-0.35, 3.41, 41.64], [-7.29, 5.18, 41.61], [-0.35, 0.73, 40.04], [-7.31, 2.52, 40.06], [-0.34, 3.41, 38.53], [-7.3, 5.2, 38.52], [-0.34, 0.73, 36.99], [-7.3, 2.52, 36.99], [-0.34, 3.41, 35.46], [-7.3, 5.2, 35.46], [-0.34, 0.73, 33.92], [-7.3, 2.52, 33.92], [-0.34, 3.41, 32.38], [-7.3, 5.2, 32.38], [-0.35, 0.72, 30.84], [-7.3, 2.51, 30.85], [-0.35, 3.41, 29.33], [-7.32, 5.19, 29.31], [-0.34, 0.7, 27.74], [-7.32, 2.48, 27.8], [-0.37, 3.48, 26.38], [-7.21, 5.1, 26.31], [-3.01, 4.49, 42.87], [-2.21, 0.69, 43.1], [-2.88, 1.62, 41.64], [-2.23, 3.39, 41.61], [-2.88, 4.31, 40.04], [-2.25, 0.73, 40.06], [-2.88, 1.62, 38.53], [-2.24, 3.41, 38.52], [-2.88, 4.31, 36.99], [-2.24, 0.73, 36.99], [-2.88, 1.62, 35.46], [-2.24, 3.41, 35.46], [-2.88, 4.31, 33.92], [-2.24, 0.73, 33.92], [-2.88, 1.62, 32.38], [-2.24, 3.41, 32.38], [-2.88, 4.31, 30.85], [-2.24, 0.73, 30.83], [-2.88, 1.64, 29.29], [-2.24, 3.42, 29.31], [-2.87, 4.32, 27.76], [-2.27, 0.75, 27.69], [-2.93, 1.77, 26.2], [-2.22, 3.46, 26.21], [-5.54, 2.7, 42.87], [-4.74, 4.27, 43.1], [-5.41, 5.2, 41.64], [-4.76, 1.6, 41.61], [-5.41, 2.52, 40.04], [-4.78, 4.31, 40.06], [-5.41, 5.2, 38.53], [-4.77, 1.62, 38.52], [-5.41, 2.52, 36.99], [-4.77, 4.31, 36.99], [-5.41, 5.21, 35.46], [-4.77, 1.62, 35.46], [-5.41, 2.52, 33.92], [-4.77, 4.31, 33.92], [-5.41, 5.21, 32.38], [-4.77, 1.62, 32.38], [-5.4, 2.52, 30.85], [-4.78, 4.31, 30.86], [-5.41, 5.2, 29.32], [-4.77, 1.62, 29.32], [-5.43, 2.54, 27.82], [-4.75, 4.29, 27.83], [-5.33, 5.14, 26.24], [-4.88, 1.65, 26.24]], "largest_force_eV_per_A": 0.024}, "notes_on_the_results": {"warnings": ["Alone, the slab of SiC has states deep in its gap, as a face that isn't fully reconstructed does. Its bare levels, the dipole and the work may therefore be far from a real surface's, and so may the line-up where the crystals hardly bond."]}, "run_times": ["structure search with the learned potential PET-MAD and D3 (112 atoms): 310 s on 16 vCPUs (AMD EPYC).", "r²SCAN+rVV10 potentials and edges of a bulk crystal in our DFT code, 2 runs (2 atoms): 4 to 6 s each on 16 vCPUs (AMD EPYC, Intel Xeon).", "HSE06 band edges of a bulk crystal in our DFT code, 2 runs (2 atoms): 8 to 9 s each on 16 vCPUs (Intel Xeon).", "r²SCAN+rVV10 relaxation of a slab in our DFT code, 3 runs (40 to 112 atoms): 40 to 276 s each on 16 vCPUs (AMD EPYC, Intel Xeon).", "r²SCAN+rVV10 single point of a slab in our DFT code, 3 runs (40 to 112 atoms): 20 to 114 s each on 16 vCPUs (AMD EPYC, Intel Xeon)."]}